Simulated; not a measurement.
{"formula": "BaBiVO5", "space_group": "P-1", "property": "orbital make-up of the electronic states", "method": {"name": "r²SCAN, with Löwdin's projections of the states", "program": "our DFT code", "known_error": "In our tests on 61 crystals, our DFT code and VASP agreed within 0.05 eV on a centre and 1 point on a share nine times in ten, but another choice of orbitals often changes a share by 10 to 60% of itself, and typically moves a centre by 0.1 eV, or by 0.3 for an early metal's d and 0.7 for a metal's p."}, "notes": ["Our DFT code projects the states on free atoms' orbitals, made orthogonal by Löwdin's method, and our own script averages over energy, so counts and shares are approximate.", "A shell's centre is the mean energy of the middle 80% of its filled states, over all its element's atoms, and its marks are the means around their 10% and 90% points. Its count includes its share of the bonds, so a formally empty shell has one too.", "What a shell has below the lowest energy that is counted, as in the 2s bands of N, O and F, is left out, so its count can be short.", "Energies are from the valence-band top, and states are counted down to −12 eV, or −17 for Ba 5p and Bi 6s. A shell may have gaps between its marks, so its centre is a mean and needn't be a level. Weight in a distant band can pull a mark far out, and the centre too.", "The shares of the highest filled and the lowest empty state are means over any states that are degenerate with them. Those within 0.3 eV can differ, since a flatter band nearby can outweigh that state.", "The rest of the states lies in shells that aren't named, such as most elements' outer s, or in no orbital, as between the atoms. Most metals' empty p shells aren't projected on, so their neighbours' counts and shares take in part of that weight.", "The empty d shell of Ba is projected on for the shares, and not for the counts.", "The d shell of Ba is wide enough to take in part of the neighbours' states, so its weight in the filled states can be too high.", "These states are calculated without spin–orbit coupling, which would split Ba 5p and Bi 6p.", "The remaining notes are on the crystal's structure and ground state.", "With spin–orbit coupling a gap in r²SCAN is usually too narrow, so it needn't be nearer the real one than the gap without."], "structure": {"cell": {"a": 6.182, "b": 7.26, "c": 7.247, "alpha": 106.83, "beta": 101.57, "gamma": 109.85}, "sites": [["Ba", "2i", 0.1899, 0.3349, 0.1258], ["Bi", "2i", 0.3939, 0.9572, 0.7473], ["V", "2i", 0.1756, 0.3571, 0.652], ["O", "2i", 0.0369, 0.1827, 0.4018], ["O", "2i", 0.0339, 0.6413, 0.2328], ["O", "2i", 0.2737, 0.9685, 0.9989], ["O", "2i", 0.3432, 0.6066, 0.6607], ["O", "2i", 0.3814, 0.2949, 0.7927]], "relaxed_in": "r²SCAN", "starting_structure": "a guess, made by putting other elements into another crystal's structure, and relaxing or resizing it with learned potentials"}, "values": {"filled_shells": {"Ba 5p": {"electrons_per_atom": 5.9, "centre_eV": -10.3, "lower_mark_eV": -10.4, "upper_mark_eV": -9.3}, "Bi 6s": {"electrons_per_atom": 1.7, "centre_eV": -7.85, "lower_mark_eV": -9.4, "upper_mark_eV": -0.9}, "Bi 6p": {"electrons_per_atom": 1.4, "centre_eV": -3.12, "lower_mark_eV": -4.4, "upper_mark_eV": -0.7}, "V 3d": {"electrons_per_atom": 3.0, "centre_eV": -3.29, "lower_mark_eV": -4.2, "upper_mark_eV": -2.2}, "O 2p": {"electrons_per_atom": 5.0, "centre_eV": -2.19, "lower_mark_eV": -4.0, "upper_mark_eV": -0.8}}, "shares_within_0.3_eV_of_the_valence_band_top_percent": {"O 2p": 71, "Bi 6s": 13, "Bi 6p": 10, "V 3d": 2, "Ba 5d": 1, "the rest": 3}, "shares_within_0.3_eV_of_the_conduction_band_bottom_percent": {"V 3d": 60, "O 2p": 18, "Bi 6p": 14, "Ba 5d": 2, "the rest": 5}, "shares_of_the_highest_filled_state_percent": {"O 2p": 69, "Bi 6s": 15, "Bi 6p": 11, "Ba 5d": 1, "V 3d": 1, "the rest": 3}, "shares_of_the_lowest_empty_state_percent": {"V 3d": 57, "Bi 6p": 21, "O 2p": 14, "Ba 5d": 2, "the rest": 6}}, "ground_state": {"method": "r²SCAN", "program": "our DFT code", "energy_above_hull_meV_per_atom": 0, "magnetic_order": "none"}, "notes_on_the_results": {"notes": ["The highest energy at which Ba 5p holds most of the states is −10.13 eV, and the next band begins 0.65 eV above that.", "The remaining notes are on the crystal's structure and ground state.", "Without spin–orbit coupling, a wide gap in r²SCAN of an oxide of Bi is typically within about 10% of the measured edge of absorption."]}, "run_times": {"this_property": ["Our DFT code, r²SCAN single point with density of states, 2 runs (16 atoms, 80 k-points, 810-point k-mesh for the density of states): 53 to 64 s each on 16 vCPUs (AMD EPYC).", "Of these, the runs added for the analysis of the shells (methods run: r²SCAN) used 14 vCPU-minutes.", "Of these, the runs added for the analysis of the band edges (methods run: r²SCAN) used 17 vCPU-minutes.", "A calculation may also rest on runs that weren't added for it."]}}